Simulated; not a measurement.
{"material": "amorphous Si₆₉Ta₃₁ oxynitride with 6% N", "family": "silicate, aluminate and oxynitride glasses", "design": {"Al": 0, "Mg": 0, "Sr": 0, "La": 0, "Y": 0, "Sc": 0, "Ta": 31, "Ti": 0, "nitrogen": 6}, "nominal_atomic_percent": {"Si": 22.31, "Ta": 10.03, "O": 63.6, "N": 4.06}, "method": "One small cell of this glass, which a learned potential quenched from the melt. r²SCAN in the DFT code relaxed the atoms without spin, in a cell whose volume the potential had set, and HSE06 was run on the result. A gap lies between a cell's highest filled and lowest empty levels at Γ, so tail and defect states count. The formation energy is from the elements' crystals and O₂ and N₂ molecules, with no correction. The quench is many orders of magnitude faster than any real melt's, and the glass has no hydrogen or pores, so a deposited film may be denser or lighter. This composition may crystallise, unmix or lose nitrogen when it is really melted.", "check_against_measurements": "None of these values has been checked against measurements.", "atoms_in_the_cell": {"N": 4, "O": 50, "Si": 18, "Ta": 8}, "shows_crystalline_order": false, "formation_energy_ev_per_atom": -2.748, "r2scan_gap_ev": 3.255, "hse06_gap_ev": 4.225, "relaxation": {"converged": true, "steps": 10, "energy_change_ev": -0.243, "largest_force_left_ev_per_angstrom": 0.05}, "structure_from_the_learned_potential": {"cubic_cell_side_angstrom": 10.752, "positions_angstrom": {"N": [[7.925, 2.241, 9.986], [6.163, 8.863, 1.2], [4.216, 7.49, 2.1], [3.683, 10.191, 10.646]], "O": [[5.785, 9.221, 8.028], [2.035, 3.264, 4.71], [1.879, 6.886, 6.054], [6.55, 4.674, 9.496], [8.205, 6.616, 10.137], [3.73, 0.087, 7.974], [9.428, 0.395, 8.294], [2.829, 7.19, 10.31], [4.403, 7.205, 7.012], [8.942, 8.382, 1.11], [10.706, 6.668, 0.134], [8.17, 3.384, 5.271], [8.663, 2.817, 7.73], [10.44, 8.378, 6.676], [0.745, 6.278, 8.184], [1.305, 2.033, 1.024], [6.222, 1.089, 8.054], [4.21, 2.489, 2.073], [9.514, 2.056, 1.609], [5.491, 7.034, 10.044], [6.677, 8.108, 5.837], [10.6, 2.539, 5.945], [4.945, 2.541, 9.874], [6.865, 6.76, 7.933], [6.788, 7.554, 3.44], [0.388, 3.739, 2.725], [6.741, 5.545, 5.146], [10.67, 2.345, 9.47], [3.316, 8.908, 5.364], [5.875, 0.796, 0.901], [8.997, 6.954, 5.075], [9.781, 4.936, 6.794], [5.228, 10.725, 5.889], [6.821, 2.958, 1.945], [4.967, 9.713, 3.529], [0.826, 0.169, 6.474], [5.689, 3.235, 4.329], [2.991, 0.618, 4.662], [7.905, 10.649, 2.369], [0.492, 1.181, 3.456], [1.709, 4.157, 10.126], [1.463, 9.897, 8.968], [9.859, 8.616, 9.304], [0.449, 5.488, 4.571], [6.144, 3.621, 6.952], [5.026, 4.947, 2.485], [4.061, 6.462, 4.551], [2.469, 1.563, 9.662], [2.465, 5.304, 2.876], [8.072, 10.551, 10.709]], "Si": [[1.391, 4.458, 3.783], [6.645, 3.961, 5.44], [5.281, 10.683, 7.497], [9.356, 3.445, 6.369], [6.797, 6.252, 9.462], [5.596, 8.416, 2.739], [7.759, 9.518, 1.177], [5.46, 3.395, 2.719], [3.918, 6.036, 2.981], [4.118, 10.207, 4.828], [2.808, 10.697, 9.269], [0.211, 2.229, 2.235], [1.296, 2.584, 10.242], [5.907, 7.817, 7.209], [9.417, 7.626, 10.506], [7.409, 7.005, 4.866], [9.204, 1.859, 8.961], [3.369, 7.333, 5.743]], "Ta": [[1.29, 1.46, 5.141], [4.273, 1.423, 0.471], [1.399, 6.067, 9.845], [7.777, 1.457, 1.094], [4.451, 8.267, 0.283], [6.494, 2.901, 8.742], [10.642, 9.753, 7.903], [10.69, 6.487, 6.121]]}}, "structure_relaxed_by_dft": {"cubic_cell_side_angstrom": 10.752, "positions_angstrom": {"N": [[7.932, 2.211, 9.981], [6.148, 8.888, 1.184], [4.242, 7.479, 2.136], [3.718, 10.188, 10.668]], "O": [[5.79, 9.23, 8.01], [2.027, 3.27, 4.641], [1.844, 6.907, 6.045], [6.585, 4.674, 9.516], [8.215, 6.655, 10.088], [3.718, 0.074, 7.969], [9.385, 0.373, 8.198], [2.835, 7.185, 10.339], [4.369, 7.239, 7.003], [8.925, 8.401, 1.083], [10.711, 6.691, 0.136], [8.209, 3.449, 5.285], [8.688, 2.845, 7.748], [10.419, 8.383, 6.672], [0.81, 6.316, 8.243], [1.301, 2.009, 1.028], [6.167, 1.127, 8.036], [4.212, 2.447, 2.118], [9.522, 2.029, 1.611], [5.499, 7.027, 10.05], [6.653, 8.1, 5.816], [10.624, 2.555, 5.934], [4.959, 2.564, 9.922], [6.828, 6.745, 7.914], [6.822, 7.563, 3.416], [0.37, 3.767, 2.686], [6.708, 5.549, 5.123], [10.678, 2.234, 9.469], [3.291, 8.907, 5.316], [5.87, 0.765, 0.921], [8.987, 6.921, 5.097], [9.856, 4.955, 6.84], [5.212, 10.715, 5.88], [6.802, 2.91, 2.006], [4.987, 9.715, 3.529], [0.825, 0.168, 6.452], [5.7, 3.209, 4.38], [2.989, 0.618, 4.644], [7.907, 10.649, 2.341], [0.486, 1.202, 3.464], [1.65, 4.126, 10.137], [1.473, 9.907, 8.957], [9.895, 8.64, 9.296], [0.423, 5.488, 4.562], [6.185, 3.653, 6.982], [5.012, 4.916, 2.546], [4.019, 6.447, 4.564], [2.497, 1.562, 9.68], [2.443, 5.327, 2.84], [8.044, 10.576, 10.685]], "Si": [[1.373, 4.481, 3.742], [6.665, 3.966, 5.46], [5.269, 10.685, 7.487], [9.389, 3.461, 6.382], [6.801, 6.253, 9.444], [5.617, 8.427, 2.744], [7.757, 9.538, 1.136], [5.443, 3.362, 2.776], [3.909, 6.02, 3.002], [4.114, 10.199, 4.816], [2.828, 10.694, 9.3], [0.214, 2.243, 2.228], [1.292, 2.539, 10.24], [5.88, 7.824, 7.196], [9.423, 7.656, 10.486], [7.385, 7.001, 4.858], [9.199, 1.812, 8.932], [3.342, 7.349, 5.739]], "Ta": [[1.314, 1.481, 5.12], [4.302, 1.404, 0.499], [1.399, 6.047, 9.895], [7.786, 1.451, 1.129], [4.458, 8.22, 0.309], [6.507, 2.9, 8.771], [10.673, 9.776, 7.867], [10.668, 6.506, 6.092]]}}, "run_times": ["a learned potential's quench at 7 K/ps in LAMMPS, 4 melts to a run, 4 runs (399 atoms): 3,501 to 4,663 s each on 4 vCPUs (AMD EPYC).", "a learned potential's quench of 6 small cells in LAMMPS (80 atoms): 245 s on 4 vCPUs (AMD EPYC).", "r²SCAN relaxation, 6 runs (77 to 81 atoms): 41 to 98 s each on 16 vCPUs (AMD EPYC, Intel Xeon).", "r²SCAN single point, 6 runs (77 to 81 atoms): 6 to 21 s each on 16 vCPUs (AMD EPYC, Intel Xeon).", "HSE06 single point, 6 runs (77 to 81 atoms): 13 to 24 s each on 16 vCPUs (AMD EPYC)."]}